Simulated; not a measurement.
{"property": "local vibrational modes of a defect", "host": "β-Ga₂O₃", "formula": "Ga2O3", "defect": "Si on a site of Ga", "symbol": "Si_Ga", "charge": "+1", "space_group_of_the_host": "C2/m", "series": ["Local modes of an atom on a site of Ga in β-Ga₂O₃", "Local modes of Si_Ga in β-Ga₂O₃, by charge", "Local modes of Si_Ga(+1) across hosts"], "method": "Every value is calculated by DFT, and not measured, in the plane-wave PAW program VASP 6.6.1, and is in the meta-GGA r²SCAN unless it's under another method's name. The cell has 80 sites, on the lattice of r²SCAN in our DFT code, with one mean-value k-point, a cutoff of 500 eV and the PAW files Ga_d_GW, O_GW_new and Si. Its charge has a uniform background, and its forces no correction for that. Each run began with a rough one in PBEsol, from neutral atoms, whose mismatch in charge can set off a BRMIX warning there. The form and spin that it starts from were the lowest at this charge in HSE06, in a search of many sites, shapes and spins in our DFT code, on an earlier build, in which this charge is stable for some Fermi levels. That leaves out states whose carrier spreads into the host's bands. Such a search misses a lower form in about 4% of cases. r²SCAN relaxed that start, and moved the light atom (Si#1) by ±0.02 Å along three axes. The other force constants began as the perfect supercell's in r²SCAN, with guessed springs for new bonds. Those that a local mode needs were then calculated, by further moves along it, until at least 95% of it lay along calculated moves. That analysis is by our own code. To compare methods, the screened hybrid HSE06 and the GGAs PBEsol and RPBE were each set to relax the defect in that cell, and to move it there along the highest of those modes, up to three (only the highest of a degenerate set), allowing for a small change in their shape. All keep that one lattice. Each method's own would change its values. There is no dispersion term, spin–orbit coupling, temperature or zero-point expansion of the lattice.", "lab_check": "For modes of heavier atoms, r²SCAN passed a check against 45 measured lines in semiconductors, with none in an oxide. It found no mode for one. Its harmonic values of the rest were 2.0% off on average and 9% at worst, and its changes between defects in one host were 8% off, with the right sign in 269 of the 270 that were over 3%. HSE06 was about 2% off, and PBEsol and RPBE 3 to 4% too low. Over both H and heavier atoms, 45 isotope shifts were 4.6% off. Most of the measured lines were read in abstracts, reviews and tables, and no mode in a gap of the host's bands was among them.", "known_error": "In 95 defects in oxides, nitrides and other crystals with wide gaps, a cell of about twice this size changed local modes by 0.5% on average and 2.6% at most, but for one that relaxed otherwise. A 2×2×2 k-mesh changed those of about 120 defects by 0.2% on average and 3% at most. Harder PAW files at 950 eV changed 115 defects' modes by 0.5% on average and 7% at most. Moving every atom changed three defects' by at most 0.2%. A mode near a band's edge can count as local in one cell and not in another, and one can be missed if it's weakly localised, above all in a gap, or if it lies mostly on a displaced neighbour. Under 1,000 cm⁻¹ HSE06's values, which come from its forces, are now and then rough. ", "definitions": "A local mode here lies outside the perfect crystal's phonon bands (over 1% above their top, or in a gap and 2.5% clear of them), and has at least 30% of its kinetic energy on the light atoms and their neighbours. The defect's other atoms may have modes of their own, which are given apart, and only where they were calculated and lie over 2% above the bands. The point group is that of the atoms within about 3 Å of the defect, to 0.05 Å. Modes that it makes degenerate are given as one, at their mean, since the cell's shape and its k-points can split them, and can lower the point group too. Wavenumbers are harmonic unless they're called anharmonic, and are for each element's commonest isotope. Whether a mode shows in infrared absorption or Raman scattering isn't calculated. A light atom's force constants and own wavenumbers are with every other atom held, along its three principal axes, and aren't lines of a spectrum. Its quartiles are those of the wavenumbers among which its kinetic energy along that axis is shared once all atoms move. Inside the host's bands these are rough, since they rest mostly on the perfect crystal's force constants, and are no sharp lines. A small v is a vacancy.", "structure_in_r²SCAN": {"shape": "One Si lies on a 4-fold site of Ga, with 4 O at 1.65 to 1.66 Å.", "point_group": "Cs", "atoms_Å": {"Si#1": "0.000 0.000 0.000", "O#2": "-0.435 -0.001 -1.587", "O#3": "0.895 -1.364 0.260", "O#4": "0.900 1.361 0.262", "O#5": "-1.220 0.007 1.126"}, "largest_force_left_eV/Å": 0.005}, "electrons_in_r²SCAN": {"net_spin_μB": 0, "least_gap_within_one_spin_at_the_k_point_eV": 3.96, "energies_of_other_net_spins_above_it_unrelaxed_eV": {"2 μB": 3.93}}, "top_of_the_host's_phonon_bands_in_r²SCAN": "809 cm⁻¹, from the force constants of a perfect cell of 170 sites. Those lack the long-range field of the longest longitudinal optical waves, which may lie higher, or in a gap. Without that field a gap among the optical bands can also close, and a mode in it then isn't listed.", "local_modes": [{"r²SCAN_wavenumber_cm⁻¹": 891, "degeneracy": 1, "lies": "10% above the host's phonon bands", "motion": "It mainly stretches O#2–Si#1.", "shares_of_its_kinetic_energy": {"O#2": 0.43, "Si#1": 0.37, "O#5": 0.07}, "moves_for_a_longest_of_1": {"Si#1": "0.04 -0.02 0.70", "O#2": "-0.23 0.01 -0.97", "O#3": "-0.06 0.09 -0.03", "O#4": "-0.04 -0.06 -0.03", "O#5": "0.30 0.00 -0.28"}, "changes_of_bonds_with_those_moves": {"Si#1–O#2": 1.68, "Si#1–O#3": -0.25, "Si#1–O#4": -0.19, "Si#1–O#5": -0.86}, "isotopes_in_r²SCAN": [{"change": "³⁰Si in place of ²⁸Si at Si#1", "wavenumber_cm⁻¹": 881, "shift_cm⁻¹": -10.7}, {"change": "¹⁸O in place of ¹⁶O at O#2", "wavenumber_cm⁻¹": 873, "shift_cm⁻¹": -18.0}], "by_method_cm⁻¹": {"r²SCAN": 891, "HSE06": 901, "PBEsol": 868, "RPBE": 883}, "methods'_range_as_%_of_their_mean": 3.6}, {"r²SCAN_wavenumber_cm⁻¹": 886, "degeneracy": 1, "lies": "10% above the host's phonon bands", "shares_of_its_kinetic_energy": {"Si#1": 0.4, "O#4": 0.28, "O#3": 0.25}, "moves_for_a_longest_of_1": {"Si#1": "-0.02 -0.91 -0.03", "O#2": "0.01 0.04 0.03", "O#3": "-0.42 0.85 -0.13", "O#4": "0.46 0.88 0.14"}, "changes_of_bonds_with_those_moves": {"Si#1–O#3": -1.69, "Si#1–O#4": 1.76}, "isotopes_in_r²SCAN": [{"change": "³⁰Si in place of ²⁸Si at Si#1", "wavenumber_cm⁻¹": 874, "shift_cm⁻¹": -11.8}], "by_method_cm⁻¹": {"r²SCAN": 886, "HSE06": 896, "PBEsol": 866, "RPBE": 874}, "methods'_range_as_%_of_their_mean": 3.4}, {"r²SCAN_wavenumber_cm⁻¹": 855, "degeneracy": 1, "lies": "6% above the host's phonon bands, but so near them that the longest longitudinal optical waves, which the cell lacks, may reach it", "shares_of_its_kinetic_energy": {"Si#1": 0.31, "O#3": 0.25, "O#4": 0.22, "O#5": 0.08}, "moves_for_a_longest_of_1": {"Si#1": "-0.84 0.03 0.00", "O#2": "0.06 0.00 0.05", "O#3": "0.53 -0.84 0.15", "O#4": "0.50 0.79 0.14", "O#5": "0.47 0.00 -0.33"}, "changes_of_bonds_with_those_moves": {"Si#1–O#2": -0.29, "Si#1–O#3": 1.48, "Si#1–O#4": 1.38, "Si#1–O#5": -1.19}, "isotopes_in_r²SCAN": [{"change": "³⁰Si in place of ²⁸Si at Si#1", "wavenumber_cm⁻¹": 847, "shift_cm⁻¹": -8.4}], "by_method_cm⁻¹": {"r²SCAN": 855, "HSE06": 864, "PBEsol": 833, "RPBE": 845}, "methods'_range_as_%_of_their_mean": 3.6}, {"r²SCAN_wavenumber_cm⁻¹": 824, "degeneracy": 1, "lies": "2% above the host's phonon bands, but so near them that the longest longitudinal optical waves, which the cell lacks, may reach it", "motion": "It's mostly a motion of other atoms, with under a tenth of its kinetic energy on Si#1.", "shares_of_its_kinetic_energy": {"O#5": 0.39, "O#2": 0.19, "O#4": 0.15, "O#3": 0.14, "Si#1": 0.03}, "moves_for_a_longest_of_1": {"Si#1": "0.19 -0.01 -0.09", "O#2": "-0.17 0.01 -0.67", "O#3": "0.24 -0.56 0.07", "O#4": "0.24 0.57 0.06", "O#5": "-0.80 0.01 0.60"}, "changes_of_bonds_with_those_moves": {"Si#1–O#2": 0.65, "Si#1–O#3": 0.5, "Si#1–O#4": 0.52, "Si#1–O#5": 1.2}, "isotopes_in_r²SCAN": [{"change": "³⁰Si in place of ²⁸Si at Si#1", "wavenumber_cm⁻¹": 823, "shift_cm⁻¹": -1.1}, {"change": "¹⁸O in place of ¹⁶O at O#5", "no_value": "It then mixes with other modes, or no longer counts as local."}]}], "light_atoms_in_r²SCAN": [{"atom": "Si#1", "neighbours_Å": {"O#2": 1.646, "O#3": 1.652, "O#4": 1.652, "O#5": 1.66}, "principal_axes": [{"axis": "0.01 -1.00 -0.05", "force_constant_eV/Å²": 43.7, "own_wavenumber_cm⁻¹": 652, "quartiles_cm⁻¹": [380, 550, 890]}, {"axis": "-0.07 -0.05 1.00", "force_constant_eV/Å²": 42.0, "own_wavenumber_cm⁻¹": 639, "quartiles_cm⁻¹": [330, 510, 890]}, {"axis": "1.00 0.00 0.07", "force_constant_eV/Å²": 37.0, "own_wavenumber_cm⁻¹": 600, "quartiles_cm⁻¹": [270, 460, 860]}]}], "bonds_by_method_Å": {"mean from Si#1 to O#2, O#3, O#4 and O#5": {"r²SCAN": 1.653, "HSE06": 1.649, "PBEsol": 1.662, "RPBE": 1.658}}, "host_crystal": {"primitive_cell_Å": ["0.0000 3.0398 0.0000", "-1.3888 0.0000 5.6410", "6.1283 -1.5199 0.0022"], "supercell_matrices": {"80 sites": [[-1, 1, -1], [2, 0, -1], [-3, -1, -1]]}}, "run_times": ["r²SCAN relaxation, force constants and local modes, in VASP, in the small cell (80 atoms): 2,822 s on 16 vCPUs (Intel Xeon).", "HSE06 relaxation and displacements, in VASP, in the small cell (80 atoms): 3,305 s on 32 vCPUs (AMD EPYC).", "PBEsol relaxation and displacements, in VASP, in the small cell (80 atoms): 628 s on 16 vCPUs (Intel Xeon).", "RPBE relaxation and displacements, in VASP, in the small cell (80 atoms): 985 s on 16 vCPUs (AMD EPYC).", "r²SCAN single point at another spin, in VASP, in the small cell (80 atoms): 278 s on 16 vCPUs (AMD EPYC)."]}